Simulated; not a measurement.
{"material": "I-42m Cu₂WS₄(001) on Fm-3m LiF(100)", "family": "junctions of semiconductors and insulators", "design": {"substrate": "LiF", "film": "Cu2WS4", "fit": 1}, "method": "One abrupt interface between two stoichiometric slabs in vacuum, at 0 K, with the film strained to the substrate. Indices are on the axes of each space group's standard setting. Each crystal was relaxed beforehand in r²SCAN+rVV10 in VASP. The learned potential PET-MAD ranked its faces and endings, and with D3 chose the arrangement, and but for magnetic metals and some other magnets set the film's thinning and inner displacements and each slab's far face, which DFT holds as they are. r²SCAN+rVV10 in our DFT code (PAW, 480 eV, dipole correction) relaxed up to 6 Å on each side of the interface, and the same atoms of each slab alone, for up to three pairs of endings. The values are those of the pair with the highest work of separation less the cost of its two cuts, which is the potential's less what the bare slabs gain in DFT. Band edges are those of the unstrained bulk crystals in HSE06, plus any spin–orbit shift from r²SCAN in VASP, lined up by the atoms' potentials in each slab's middle, and followed to the interface along any field there.", "check_against_measurements": {"summary": "The valence offsets were compared with published measurements on 103 pairs, whatever face was measured, and the conduction offsets on 40, many of them derived from measured gaps. They were 0.91 and 0.93 eV off (root mean square). Half of the valence offsets were within 0.38 eV, but 19 missed by over 1 eV, and the worst by 3.9 eV. Sorted afterwards, those with a face that is said to be made neutral by a partly filled plane, or with a warning of a field, did no better than predicting no change, and those with a gap of over 6 eV were about 1.2 eV off. The work and the dipole are unchecked. About a fifth of the library was added after this comparison: most of its magnets, ordered alloys and semimetals, every crystal of over 24 atoms, and those with Pr, Nd or a noble gas.", "properties": {"valence offset": {"bar": "missed, with a mean error in a change of 0.92 eV, against a bar of 0.35 and 1.76 for predicting no change", "least_change_taken_as_resolved": "0.95 eV"}, "conduction offset": {"bar": "missed, with a mean error in a change of 0.70 eV, against a bar of 0.35 and 1.42 for predicting no change", "least_change_taken_as_resolved": "0.95 eV"}}}, "known_limit": "Our DFT code often warns that a k-mesh, which is shifted off Γ, lacks the crystal's symmetry. For 107 bulk crystals with that warning, the HSE06 gaps were within 0.1 eV of VASP's. Its effect on the slabs is untested.", "warnings": ["Nothing tests how far the two crystals would react in time, or whether this interface could be grown. Other faces, endings or oxygen contents can give very different values."], "substrate": {"formula": "LiF", "space_group": "Fm-3m", "lattice_lengths_A": [3.966, 3.966, 3.966], "face": "(100)", "cells_in_the_ending": 1, "outer_planes_before_relaxing": "LiF, LiF at 2.0 Å", "on_the_relaxed_bare_face": "each element's outermost atom lies at a depth of 0.0 Å for F and 0.1 Å for Li", "hse06_gap_eV": 11.85, "r2scan_rvv10_gap_without_spin_orbit_coupling_eV": 10.43, "spin_orbit_coupling_included": false, "bare_ionisation_energy_eV": 9.3, "bare_electron_affinity_eV": -2.55}, "film": {"formula": "Cu2WS4", "space_group": "I-42m", "lattice_lengths_A": [5.397, 5.397, 10.104], "face": "(001)", "cells_in_the_ending": 1, "outer_planes_before_relaxing": "S₂, Cu₂W at 1.3 Å, S₂ at 2.6 Å", "on_the_relaxed_bare_face": "each element's outermost atom lies at a depth of 0.0 Å for S, 1.2 Å for W and 1.3 Å for Cu", "note": "The lattice lengths are the unstrained crystal's, and the bare levels the strained film's.", "hse06_gap_eV": 2.3, "r2scan_rvv10_gap_without_spin_orbit_coupling_eV": 1.61, "spin_orbit_coupling_included": true, "bare_ionisation_energy_eV": 6.26, "bare_electron_affinity_eV": 3.96}, "fit": "1 cell of Cu₂WS₄(001) on 4 of LiF(100), with [100] along [011], in 31.5 Å² and 100 atoms; the film is strained by +3.9% and +3.9% in the plane and −4.5% along its normal", "values": {"valence_offset_eV": 3.0, "conduction_offset_eV": -6.54, "work_of_separation_J_per_m2": 0.23, "shortest_distance_across_A": 2.86, "interface_dipole_eV": -0.04, "alignment": "straddling (type I), with the lower conduction edge in Cu₂WS₄ and the higher valence edge in Cu₂WS₄"}, "standard_errors": {}, "definitions": {"valence_offset_eV": "The film's valence edge less the substrate's.", "conduction_offset_eV": "The film's conduction edge less the substrate's.", "work_of_separation_J_per_m2": "The energy to part the interface into two relaxed slabs, with the film still strained.", "shortest_distance_across_A": "The shortest distance between an atom of the substrate and one of the film.", "interface_dipole_eV": "How far joining raises the film's levels against the substrate's, from where a common vacuum level puts them."}, "search": ["the learned potential PET-MAD, with D3's dispersion, relaxed 32 placings, and has a work of separation of 0.31 J/m² for this one", "LiF ends, before relaxing and in one cell of its face, in LiF, LiF at 2.0 Å", "Cu₂WS₄ ends, before relaxing and in one cell of its face, in S₂, Cu₂W at 1.3 Å, S₂ at 2.6 Å"], "other_endings": [], "bonding": "shortest distance across 2.86 Å (S–Li, the film's atom first); contacts within 1.17 times their covalent radii and 0.7 Å of both atoms' shortest: none", "structure": {"cell_A": [[5.609, 0.0, 0.0], [0.0, 5.609, 0.0], [0.0, 0.0, 50.4]], "symbols": "Li F Li F Li F Li F Li F Li F Li F Li F Li F Li F Li F Li F Li F Li F Li F Li F Li F Li F Li F Li F Li F Li F Li F Li F Li F Li F Li F Li F Li F Li F Li F Li F Li F Li F Li F Li F S S Cu Cu W S S S S Cu Cu W S S S S Cu Cu W S S S S Cu Cu W S S", "substrate_atoms": 72, "positions_from_the_learned_potential_A": [[0.0, 5.61, 7.39], [1.41, 1.4, 7.31], [1.41, 1.4, 9.32], [0.0, 5.61, 9.33], [0.0, 0.0, 11.32], [1.4, 1.4, 11.32], [1.4, 1.4, 13.3], [0.0, 0.0, 13.3], [0.0, 0.0, 15.29], [1.4, 1.4, 15.29], [1.4, 1.4, 17.27], [0.0, 0.0, 17.27], [5.61, 0.0, 19.26], [1.4, 1.4, 19.26], [1.4, 1.4, 21.26], [5.61, 0.0, 21.25], [5.6, 0.0, 23.18], [1.4, 1.41, 23.26], [0.0, 2.8, 7.39], [1.41, 4.21, 7.31], [1.41, 4.21, 9.32], [0.0, 2.8, 9.33], [-0.0, 2.8, 11.32], [1.4, 4.21, 11.32], [1.4, 4.21, 13.3], [-0.0, 2.8, 13.3], [-0.0, 2.8, 15.29], [1.4, 4.21, 15.29], [1.4, 4.21, 17.27], [-0.0, 2.8, 17.27], [5.61, 2.81, 19.26], [1.4, 4.21, 19.26], [1.4, 4.21, 21.26], [0.0, 2.81, 21.25], [5.6, 2.8, 23.2], [1.4, 4.21, 23.26], [2.81, 5.61, 7.39], [4.21, 1.4, 7.31], [4.21, 1.4, 9.32], [2.81, 5.61, 9.33], [2.8, -0.0, 11.32], [4.21, 1.4, 11.32], [4.21, 1.4, 13.3], [2.8, -0.0, 13.3], [2.8, -0.0, 15.29], [4.21, 1.4, 15.29], [4.21, 1.4, 17.27], [2.8, -0.0, 17.27], [2.8, 5.61, 19.26], [4.21, 1.4, 19.26], [4.2, 1.4, 21.26], [2.8, 0.0, 21.25], [2.8, 0.01, 23.21], [4.2, 1.41, 23.24], [2.81, 2.8, 7.39], [4.21, 4.21, 7.31], [4.21, 4.21, 9.32], [2.81, 2.8, 9.33], [2.8, 2.8, 11.32], [4.21, 4.21, 11.32], [4.21, 4.21, 13.3], [2.8, 2.8, 13.3], [2.8, 2.8, 15.29], [4.21, 4.21, 15.29], [4.21, 4.21, 17.27], [2.8, 2.8, 17.27], [2.8, 2.81, 19.26], [4.21, 4.21, 19.26], [4.2, 4.21, 21.26], [2.8, 2.81, 21.25], [2.8, 2.81, 23.18], [4.2, 4.21, 23.26], [2.7, 2.9, 43.09], [0.07, 5.53, 43.09], [1.39, 1.41, 41.84], [4.19, 4.22, 41.84], [1.38, 4.21, 41.86], [2.69, 5.52, 40.61], [0.07, 2.9, 40.61], [5.5, 0.09, 38.2], [2.87, 2.72, 38.2], [4.19, 4.22, 36.96], [1.38, 1.41, 36.97], [4.19, 1.41, 36.97], [5.51, 2.72, 35.73], [2.87, 0.1, 35.73], [2.7, 2.9, 33.37], [0.07, 5.53, 33.37], [1.38, 1.41, 32.14], [4.19, 4.21, 32.14], [1.38, 4.21, 32.14], [2.7, 5.53, 30.91], [0.07, 2.9, 30.91], [5.5, 0.09, 28.51], [2.88, 2.72, 28.51], [4.19, 4.22, 27.26], [1.39, 1.4, 27.27], [4.19, 1.41, 27.27], [5.52, 2.73, 26.05], [2.86, 0.08, 26.05]], "relaxed_positions_A": [[0.0, 5.61, 7.39], [1.41, 1.4, 7.31], [1.41, 1.4, 9.32], [0.0, 5.61, 9.33], [0.0, 0.0, 11.32], [1.4, 1.4, 11.32], [1.4, 1.4, 13.3], [0.0, 0.0, 13.3], [0.0, 0.0, 15.29], [1.4, 1.4, 15.29], [1.4, 1.4, 17.27], [0.0, 0.0, 17.27], [5.61, 0.0, 19.26], [1.4, 1.4, 19.26], [1.4, 1.4, 21.26], [5.61, -0.0, 21.24], [5.61, 0.0, 23.19], [1.4, 1.4, 23.26], [0.0, 2.8, 7.39], [1.41, 4.21, 7.31], [1.41, 4.21, 9.32], [0.0, 2.8, 9.33], [0.0, 2.8, 11.32], [1.4, 4.21, 11.32], [1.4, 4.21, 13.3], [0.0, 2.8, 13.3], [0.0, 2.8, 15.29], [1.4, 4.21, 15.29], [1.4, 4.21, 17.27], [0.0, 2.8, 17.27], [5.61, 2.81, 19.26], [1.4, 4.21, 19.26], [1.4, 4.21, 21.26], [-0.0, 2.81, 21.24], [5.6, 2.8, 23.2], [1.4, 4.21, 23.26], [2.81, 5.61, 7.39], [4.21, 1.4, 7.31], [4.21, 1.4, 9.32], [2.81, 5.61, 9.33], [2.8, 0.0, 11.32], [4.21, 1.4, 11.32], [4.21, 1.4, 13.3], [2.8, 0.0, 13.3], [2.8, 0.0, 15.29], [4.21, 1.4, 15.29], [4.21, 1.4, 17.27], [2.8, 0.0, 17.27], [2.8, 5.61, 19.26], [4.21, 1.4, 19.26], [4.2, 1.4, 21.25], [2.8, -0.0, 21.24], [2.8, 0.01, 23.2], [4.2, 1.4, 23.23], [2.81, 2.8, 7.39], [4.21, 4.21, 7.31], [4.21, 4.21, 9.32], [2.81, 2.8, 9.33], [2.8, 2.8, 11.32], [4.21, 4.21, 11.32], [4.21, 4.21, 13.3], [2.8, 2.8, 13.3], [2.8, 2.8, 15.29], [4.21, 4.21, 15.29], [4.21, 4.21, 17.27], [2.8, 2.8, 17.27], [2.8, 2.81, 19.26], [4.21, 4.21, 19.26], [4.2, 4.21, 21.26], [2.8, 2.81, 21.24], [2.8, 2.81, 23.19], [4.2, 4.21, 23.26], [2.7, 2.9, 43.11], [0.07, 5.52, 43.11], [1.39, 1.41, 41.85], [4.19, 4.22, 41.85], [1.38, 4.21, 41.87], [2.69, 5.52, 40.62], [0.07, 2.9, 40.63], [5.5, 0.09, 38.22], [2.87, 2.72, 38.21], [4.19, 4.22, 36.98], [1.38, 1.4, 36.98], [4.19, 1.41, 36.98], [5.51, 2.72, 35.75], [2.87, 0.09, 35.75], [2.7, 2.9, 33.39], [0.07, 5.53, 33.39], [1.39, 1.41, 32.15], [4.19, 4.21, 32.16], [1.38, 4.21, 32.16], [2.7, 5.53, 30.92], [0.07, 2.9, 30.92], [5.5, 0.1, 28.54], [2.88, 2.72, 28.54], [4.19, 4.21, 27.29], [1.39, 1.41, 27.29], [4.19, 1.41, 27.29], [5.51, 2.72, 26.06], [2.88, 0.09, 26.06]], "largest_force_eV_per_A": 0.021}, "notes_on_the_results": {"warnings": ["In the slab of Cu₂WS₄, the elements' potentials have shifted from the bulk's by amounts that differ by 0.53 eV, and their mean places its edges."]}, "run_times": ["structure search with the learned potential PET-MAD and D3 (100 atoms): 119 s on 16 vCPUs (AMD EPYC).", "r²SCAN+rVV10 potentials and edges of a bulk crystal in our DFT code, 2 runs (2 to 7 atoms): 4 to 9 s each on 16 vCPUs (AMD EPYC).", "HSE06 band edges of a bulk crystal in our DFT code, 2 runs (2 to 7 atoms): 4 to 12 s each on 16 vCPUs (AMD EPYC).", "r²SCAN+rVV10 relaxation of a slab in our DFT code, 3 runs (28 to 100 atoms): 23 to 229 s each on 16 vCPUs (AMD EPYC).", "r²SCAN+rVV10 single point of a slab in our DFT code, 3 runs (28 to 100 atoms): 28 to 130 s each on 16 vCPUs (AMD EPYC, Intel Xeon)."]}